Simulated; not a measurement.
{"series": "Competing phases: perovskite SrTiO₃ with 4 La for Sr in 8 formula units, made neutral, with its cations in a quasi-random order, stress-free", "what_changes": "what makes it neutral", "about": "These values are gathered from the members' own records, and the series may have further members that aren't given here. A pair of members is compared in the methods that have both. The methods disagree on it if two put it in opposite orders, each by more than any stated margin, and it's otherwise too close to tell if one is within that margin. Signs are counted likewise. A percentage is null where the mean size is within the margin. Agreement between methods doesn't show that they're right.", "quantities": [{"quantity": "its energy over the compounds into which it could split, in meV per formula unit", "methods_and_checks": ["DFT in VASP at 0 K, in small ordered cells, from structures that the learned potential PET-MAD proposed. Each functional has its own relaxations, but for HSE06, which is on the r²SCAN+rVV10 structures. For such cells it has no check against measurements. A doped cell is one arrangement in one shape of cell, either of which can decide the sign of a change."], "members": [{"member": "4 Al for Ti", "note": "As the cell repeats, its added La and Al atoms form an endless network of sites under 4 Å apart.", "r²SCAN+rVV10": 65.3, "PBEsol": 50.0, "LDA": 47.5, "HSE06": 63.1}, {"member": "4 Ga for Ti", "note": "As the cell repeats, its added La and Ga atoms form an endless network of sites under 4 Å apart.", "r²SCAN+rVV10": 15.6, "PBEsol": 12.3, "LDA": 5.3, "HSE06": 21.4}, {"member": "4 Sc for Ti", "note": "As the cell repeats, its added La and Sc atoms form an endless network of sites under 4 Å apart.", "r²SCAN+rVV10": 67.5, "PBEsol": 60.3, "LDA": 63.1, "HSE06": 67.4}], "agreement": {"margin": 1.5, "all methods": {"on_each_member's_sign": {"agree": 3, "disagree": 0}, "on_each_pair's_order": {"agree": 3, "disagree": 0}}, "PBEsol against r²SCAN+rVV10": {"on_each_member's_sign": {"agree": 3, "disagree": 0}, "on_each_pair's_order": {"agree": 3, "disagree": 0}, "mean_difference": -8.6, "mean_absolute_difference_as_percent_of_the_mean_size": 17.4, "mean_absolute_difference_in_changes_between_members_as_percent_of_their_mean_size": 23.1}, "LDA against r²SCAN+rVV10": {"on_each_member's_sign": {"agree": 3, "disagree": 0}, "on_each_pair's_order": {"agree": 3, "disagree": 0}, "mean_difference": -10.8, "mean_absolute_difference_as_percent_of_the_mean_size": 21.9, "mean_absolute_difference_in_changes_between_members_as_percent_of_their_mean_size": 25.8}, "HSE06 against r²SCAN+rVV10": {"on_each_member's_sign": {"agree": 3, "disagree": 0}, "on_each_pair's_order": {"agree": 3, "disagree": 0}, "mean_difference": 1.17, "mean_absolute_difference_as_percent_of_the_mean_size": 5.5, "mean_absolute_difference_in_changes_between_members_as_percent_of_their_mean_size": 15.4}}}]}